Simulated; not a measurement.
{"formula": "Y6IrS4", "space_group": "Cmcm", "property": "magnetic ground state among collinear orders", "method": {"name": "r²SCAN", "program": "dft", "known_error": "On metals with no moment on V to Ni or in an f shell in our tests, it told rightly whether a magnet has a net moment or is an antiferromagnet in 4 of 7, gave moments to 7 of 18 that have no magnetic order, and made weak magnets' moments several times too large. Its competing phases and elements may have used any of our builds. Put on one zero, their energies agreed within 0.13 meV per atom in nine of ten, but about one magnetic run in fifty ended in another state."}, "notes": ["The moments are spins alone, and a site's is that within a sphere whose radius is about 0.4 of its atom's shortest bond.", "A label such as Y4 counts that element's sites, in the structure's order.", "The values with spin–orbit coupling rest on a further run, with no atom moved and the spins started along c. All the others leave it out.", "The polarisation is averaged over about 0.1 eV.", "This is the lowest state found from two collinear starts."], "caution": "Some of these results are doubtful; see the notes after them.", "structure": {"cell": {"a": 3.852, "b": 12.91, "c": 20.075}, "sites": [["Y", "4a", 0, 0, 0], ["Y", "4c", 0, 0.1761, 0.25], ["Y", "8f", 0, 0.2716, 0.59], ["Y", "8f", 0, 0.4397, 0.1669], ["Ir", "4c", 0, 0.8306, 0.25], ["S", "8f", 0, 0.0859, 0.1236], ["S", "8f", 0, 0.3597, 0.0381]], "relaxed_in": "r²SCAN", "starting_structure": "a guess, made by putting other elements into another crystal's structure, and relaxing or resizing it with learned potentials"}, "values": {"magnetic_order": "ferromagnetic", "kind_of_order_is_decided_in_this_method": false, "net_moment_μB_per_formula_unit": 0.42, "magnetisation_T": 0.02, "site_moments_μB": {"Y4": 0.04}, "spin_polarisation_at_fermi_level_percent": 0, "with_spin_orbit": {"net_spin_moment_μB_per_formula_unit": 0.53}, "without_it_on_the_same_k_points": {"net_spin_moment_μB_per_formula_unit": 0.51}}, "ground_state": {"method": "r²SCAN", "program": "dft", "energy_above_hull_meV_per_atom": 0}, "notes_on_the_results": {"notes": ["The magnetic order is undecided, since no order with opposed spins was tried. The values are for parallel spins. DFT often gives a metal weak moments that the real one lacks, so this one's may not be real."]}}